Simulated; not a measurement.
{"formula": "Y2Ru3Pt", "space_group": "R-3m", "property": "plasma frequency and Fermi velocity", "method": {"name": "r²SCAN", "program": "The DFT code and BoltzTraP2 26.3.1", "known_error": "In our tests on 28 metals, its plasma frequencies missed the measured ones by 13% in the median and were mostly too high, most of all in the magnets Fe and FeSn, at 1.7 and 2.6 times the measured."}, "notes": ["BoltzTraP2 interpolated the bands from 1469 irreducible k-points. The sums over the Fermi surface are at 300 K, without spin–orbit coupling. The plasma frequency is Drude's, unscreened. All electrons are taken to have one mean free path λ, which isn't calculated. Correlations that make electrons heavier are left out."], "values": {"plasma_frequency_eV": 3.26, "rms_fermi_velocity_1e5_m_per_s": 3.83, "resistivity_times_mean_free_path_1e-16_ohm_m2": 19.9, "lowest_plasma_frequency_eV": 1.67, "highest_plasma_frequency_eV": 3.81, "resistivity_times_mean_free_path_along_best_axis_1e-16_ohm_m2": 14.7, "resistivity_times_mean_free_path_along_worst_axis_1e-16_ohm_m2": 67.0}, "structure": {"cell": {"a": 5.225, "c": 13.599}, "sites": [["Y", "6c", 0, 0, 0.3796], ["Ru", "9d", 0.5, 0, 0.5], ["Pt", "3a", 0, 0, 0]], "relaxed_in": "r²SCAN", "starting_structure": "a guess, made by putting other elements into another crystal's structure, and relaxing or resizing it with learned potentials"}, "ground_state": {"method": "r²SCAN", "program": "dft", "energy_above_hull_meV_per_atom": 43, "magnetic_order": "none"}, "notes_on_the_results": {"notes": ["The plasma frequency is 3.81 eV in the ab plane and 1.67 along c, with a root mean square of 3.26. On their own k-mesh, these sums have 0.49 states per eV and atom at the Fermi level.", "The resistivity times λ is 14.7 × 10⁻¹⁶ Ω m² in the ab plane and 67.0 along c, with a harmonic mean of 19.9."]}, "run_times": {"this_property": ["r²SCAN single point with band energies, 2 runs (6 atoms, 432 k-points): 9 s (bands at 85 k-points) and 15 s (bands at 198 k-points) on 4 vCPUs (AMD EPYC).", "r²SCAN single point with band energies, 5 runs (6 atoms, 432 k-points): from 8 s (bands at 515 k-points) to 12 s (bands at 1,469 k-points) on 16 vCPUs (AMD EPYC), summing to 48 s.", "BoltzTraP2, band interpolation and Boltzmann transport, 4 runs (6 atoms, 8 bands): from 9 s (85 irreducible k-points) to 20 s (1,469 irreducible k-points) on 4 vCPUs (AMD EPYC), summing to 47 s.", "Together these used 18 vCPU-minutes."]}}